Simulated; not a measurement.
{"material": "amorphous Al₄₀Y₃₇Si₂₃ oxide", "family": "silicate, aluminate and oxynitride glasses", "design": {"Al": 40, "Mg": 0, "Sr": 0, "La": 0, "Y": 37, "Sc": 0, "Ta": 0, "Ti": 0, "nitrogen": 0}, "nominal_atomic_percent": {"Al": 15.3, "Y": 14.15, "Si": 8.79, "O": 61.76}, "method": "One small cell of this glass, which a learned potential quenched from the melt. r²SCAN in the DFT code relaxed the atoms without spin, in a cell whose volume the potential had set, and HSE06 was run on the result. A gap lies between a cell's highest filled and lowest empty levels at Γ, so tail and defect states count. The formation energy is from the elements' crystals and O₂ and N₂ molecules, with no correction. The quench is many orders of magnitude faster than any real melt's, and the glass has no hydrogen or pores, so a deposited film may be denser or lighter. This composition may crystallise or unmix when it is really melted.", "check_against_measurements": "None of these values has been checked against measurements.", "atoms_in_the_cell": {"Al": 12, "O": 50, "Si": 7, "Y": 12}, "shows_crystalline_order": false, "formation_energy_ev_per_atom": -3.341, "r2scan_gap_ev": 4.583, "hse06_gap_ev": 5.646, "relaxation": {"converged": true, "steps": 12, "energy_change_ev": -0.094, "largest_force_left_ev_per_angstrom": 0.041}, "structure_from_the_learned_potential": {"cubic_cell_side_angstrom": 10.171, "positions_angstrom": {"Al": [[6.848, 9.34, 4.337], [4.826, 9.543, 6.014], [5.439, 2.167, 5.969], [6.183, 6.537, 4.871], [10.061, 5.193, 0.48], [5.166, 5.291, 2.209], [2.847, 0.637, 0.196], [2.774, 9.975, 3.32], [6.447, 2.707, 3.264], [6.048, 6.475, 9.599], [7.642, 0.66, 0.181], [7.78, 3.141, 1.205]], "O": [[1.344, 2.601, 6.246], [5.56, 4.972, 8.62], [8.739, 8.661, 6.638], [9.502, 5.94, 1.959], [3.487, 9.174, 4.744], [7.681, 6.591, 8.967], [3.54, 4.699, 1.831], [9.748, 8.544, 0.925], [5.884, 8.764, 2.952], [4.843, 7.698, 9.235], [4.076, 1.103, 6.334], [0.407, 6.255, 9.344], [8.712, 0.116, 9.071], [6.318, 0.556, 5.322], [0.416, 7.158, 5.069], [6.595, 2.524, 7.268], [3.311, 2.477, 0.35], [8.738, 4.067, 0.002], [6.773, 2.191, 10.053], [4.37, 0.319, 9.473], [6.084, 6.402, 1.171], [6.2, 3.866, 1.929], [3.904, 0.003, 1.849], [8.218, 3.019, 3.102], [4.821, 6.024, 3.819], [3.677, 8.943, 7.41], [1.834, 1.0, 8.858], [3.631, 6.144, 6.717], [6.554, 9.546, 0.68], [2.025, 1.353, 3.734], [7.68, 6.496, 3.978], [0.547, 9.831, 5.309], [4.283, 3.579, 6.812], [1.277, 0.448, 1.183], [8.824, 1.511, 1.211], [6.22, 5.44, 6.269], [1.123, 3.882, 0.741], [2.156, 8.567, 0.004], [6.054, 9.688, 7.704], [1.74, 8.611, 2.705], [3.06, 4.901, 9.408], [5.967, 8.202, 5.436], [6.185, 1.138, 2.544], [8.399, 9.423, 3.549], [9.377, 2.568, 7.894], [9.094, 1.807, 5.452], [1.743, 4.94, 4.272], [9.333, 4.388, 6.146], [0.978, 8.304, 7.38], [5.211, 2.977, 4.439]], "Si": [[5.551, 9.974, 1.934], [1.13, 8.94, 1.208], [9.925, 2.871, 6.369], [4.829, 5.097, 7.074], [0.052, 8.443, 5.983], [4.81, 9.195, 8.591], [2.766, 4.041, 0.565]], "Y": [[7.927, 0.637, 7.067], [9.627, 5.368, 4.1], [0.171, 1.963, 9.821], [2.737, 6.85, 4.563], [7.933, 7.614, 2.09], [9.319, 8.043, 8.837], [4.941, 2.568, 8.924], [9.717, 0.991, 3.484], [2.067, 0.353, 6.814], [2.489, 6.946, 8.658], [7.872, 4.45, 7.943], [2.856, 3.157, 4.667]]}}, "structure_relaxed_by_dft": {"cubic_cell_side_angstrom": 10.171, "positions_angstrom": {"Al": [[6.857, 9.315, 4.342], [4.858, 9.567, 6.032], [5.449, 2.198, 5.951], [6.15, 6.547, 4.86], [10.059, 5.202, 0.494], [5.126, 5.244, 2.233], [2.807, 0.529, 0.168], [2.786, 10.006, 3.328], [6.461, 2.698, 3.25], [6.028, 6.442, 9.616], [7.633, 0.666, 0.163], [7.781, 3.133, 1.191]], "O": [[1.368, 2.637, 6.181], [5.567, 4.962, 8.607], [8.751, 8.675, 6.622], [9.46, 5.919, 1.968], [3.485, 9.248, 4.779], [7.682, 6.589, 9.039], [3.527, 4.479, 1.99], [9.747, 8.524, 0.936], [5.895, 8.774, 2.953], [4.853, 7.696, 9.25], [4.162, 1.114, 6.475], [0.429, 6.282, 9.382], [8.707, 0.106, 9.063], [6.323, 0.55, 5.302], [0.39, 7.188, 5.032], [6.646, 2.533, 7.222], [3.257, 2.458, 0.251], [8.757, 4.057, 10.159], [6.78, 2.206, 9.991], [4.357, 0.285, 9.468], [6.013, 6.373, 1.186], [6.234, 3.873, 1.934], [3.902, 10.163, 1.844], [8.236, 3.004, 3.102], [4.77, 6.025, 3.831], [3.7, 8.928, 7.412], [1.789, 0.911, 8.831], [3.633, 6.143, 6.748], [6.556, 9.545, 0.673], [2.051, 1.399, 3.703], [7.645, 6.522, 3.959], [0.568, 9.844, 5.294], [4.299, 3.587, 6.796], [1.231, 0.478, 1.208], [8.81, 1.517, 1.192], [6.213, 5.436, 6.243], [1.12, 3.883, 0.765], [2.169, 8.65, 0.047], [6.088, 9.695, 7.728], [1.725, 8.648, 2.734], [3.097, 5.047, 9.615], [5.958, 8.202, 5.449], [6.194, 1.165, 2.481], [8.406, 9.419, 3.553], [9.422, 2.533, 7.872], [9.126, 1.81, 5.436], [1.703, 5.005, 4.235], [9.319, 4.38, 6.153], [0.99, 8.28, 7.349], [5.208, 2.97, 4.411]], "Si": [[5.552, 9.975, 1.928], [1.103, 8.973, 1.241], [9.953, 2.879, 6.35], [4.841, 5.096, 7.071], [0.056, 8.466, 5.964], [4.835, 9.173, 8.584], [2.77, 4.003, 0.627]], "Y": [[7.96, 0.648, 7.048], [9.602, 5.389, 4.103], [0.188, 1.972, 9.826], [2.702, 6.886, 4.623], [7.898, 7.592, 2.055], [9.318, 8.047, 8.827], [4.908, 2.441, 8.851], [9.712, 0.988, 3.456], [2.101, 0.365, 6.766], [2.488, 6.976, 8.692], [7.87, 4.382, 7.969], [2.859, 3.239, 4.552]]}}, "run_times": ["a learned potential's quench at 7 K/ps in LAMMPS, 4 melts to a run, 4 runs (400 atoms): 2,540 to 4,407 s each on 4 vCPUs (AMD EPYC, Intel Xeon).", "a learned potential's quench of 6 small cells in LAMMPS (81 atoms): 228 s on 4 vCPUs (AMD EPYC).", "r²SCAN relaxation, 6 runs (81 atoms): 26 to 80 s each on 16 vCPUs (AMD EPYC, Intel Xeon).", "r²SCAN single point, 6 runs (81 atoms): 8 to 11 s each on 16 vCPUs (AMD EPYC, Intel Xeon).", "HSE06 single point, 6 runs (81 atoms): 16 to 37 s each on 16 vCPUs (AMD EPYC, Intel Xeon)."]}